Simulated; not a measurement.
{"series": "The ideal strength of zinc-blende crystals in shear on (0 0 1) along [1 1 0]", "what_changes": "the crystal", "about": "These values are gathered from the members' own records, and the series may have further members that aren't given here. A pair of members is compared in the methods that have both. The methods disagree on it if two put it in opposite orders, each by more than any stated margin, and it's otherwise too close to tell if one is within that margin. Signs are counted likewise. A percentage is null where the mean size is within the margin. Agreement between methods doesn't show that they're right.", "quantities": [{"quantity": "the peak stress, in GPa", "methods_and_checks": ["The ideal strength is the first peak of the true stress against the engineering strain, along a path that keeps the cell's periodicity and the symmetry that the load leaves. It is an upper bound for a crystal with no defects, and real ones usually fail far below it. Each functional followed its own path in VASP 6.6.1 (a patched build), but any value of HSE06's is an estimate from a single point. On the cases calculated so far, the main method missed its check against published measurements, most of them taken from abstracts or at second hand: a crystal's lowest limit in shear differed from the stress at an indenter's first pop-in by 38% (1.9 GPa) at the median of 22 crystals, and was the higher in 12, and the order was right in 83% of the pairs whose measurements differ by over 30%."], "members": [{"member": "zinc-blende BAs", "r2SCAN": 29.2, "PBEsol": 30.0, "RPBE": 25.8, "HSE06": 31.8}, {"member": "zinc-blende AlAs", "r2SCAN": 13.3, "PBEsol": 10.9, "RPBE": 10.9, "HSE06": 13.5}, {"member": "zinc-blende SiC", "r2SCAN": 50.1, "PBEsol": 49.4, "RPBE": 45.0, "HSE06": 52.0}, {"member": "zinc-blende GaAs", "r2SCAN": 11.6, "PBEsol": 10.3, "RPBE": 8.85, "HSE06": 11.7}, {"member": "zinc-blende GaSb", "r2SCAN": 8.02, "PBEsol": 6.56, "RPBE": 6.24, "HSE06": 8.79}, {"member": "zinc-blende CdTe", "r2SCAN": 4.73, "PBEsol": 4.67, "RPBE": 3.59, "HSE06": 4.83}, {"member": "zinc-blende InP", "r2SCAN": 10.0, "PBEsol": 8.96, "RPBE": 8.19, "HSE06": 10.4}, {"member": "zinc-blende InAs", "r2SCAN": 7.97, "PBEsol": 6.89, "RPBE": 6.29, "HSE06": 8.25}], "agreement": {"margin": 0.2, "all methods": {"on_each_member's_sign": {"agree": 8, "disagree": 0}, "on_each_pair's_order": {"agree": 27, "disagree": 1}}, "PBEsol against r2SCAN": {"on_each_member's_sign": {"agree": 8, "disagree": 0}, "on_each_pair's_order": {"agree": 27, "disagree": 0, "too_close_to_tell": 1}, "mean_difference": -0.905, "mean_absolute_difference_as_percent_of_the_mean_size": 6.6, "mean_absolute_difference_in_changes_between_members_as_percent_of_their_mean_size": 7.1}, "RPBE against r2SCAN": {"on_each_member's_sign": {"agree": 8, "disagree": 0}, "on_each_pair's_order": {"agree": 27, "disagree": 0, "too_close_to_tell": 1}, "mean_difference": -2.51, "mean_absolute_difference_as_percent_of_the_mean_size": 14.9, "mean_absolute_difference_in_changes_between_members_as_percent_of_their_mean_size": 9.0}, "HSE06 against r2SCAN": {"on_each_member's_sign": {"agree": 8, "disagree": 0}, "on_each_pair's_order": {"agree": 27, "disagree": 0, "too_close_to_tell": 1}, "mean_difference": 0.794, "mean_absolute_difference_as_percent_of_the_mean_size": 4.7, "mean_absolute_difference_in_changes_between_members_as_percent_of_their_mean_size": 6.4}}}, {"quantity": "the strain at the peak, in per cent", "methods_and_checks": ["The ideal strength is the first peak of the true stress against the engineering strain, along a path that keeps the cell's periodicity and the symmetry that the load leaves. It is an upper bound for a crystal with no defects, and real ones usually fail far below it. Each functional followed its own path in VASP 6.6.1 (a patched build), but any value of HSE06's is an estimate from a single point. On the cases calculated so far, the main method missed its check against published measurements, most of them taken from abstracts or at second hand: a crystal's lowest limit in shear differed from the stress at an indenter's first pop-in by 38% (1.9 GPa) at the median of 22 crystals, and was the higher in 12, and the order was right in 83% of the pairs whose measurements differ by over 30%."], "members": [{"member": "zinc-blende BAs", "r2SCAN": 26.2, "PBEsol": 28.0, "RPBE": 24.5}, {"member": "zinc-blende AlAs", "r2SCAN": 31.5, "PBEsol": 29.9, "RPBE": 31.5}, {"member": "zinc-blende SiC", "r2SCAN": 28.0, "PBEsol": 29.8, "RPBE": 26.7}, {"member": "zinc-blende GaAs", "r2SCAN": 28.0, "PBEsol": 28.0, "RPBE": 28.0}, {"member": "zinc-blende GaSb", "r2SCAN": 28.0, "PBEsol": 24.5, "RPBE": 28.0}, {"member": "zinc-blende CdTe", "r2SCAN": 33.7, "PBEsol": 35.0, "RPBE": 26.7}, {"member": "zinc-blende InP", "r2SCAN": 31.5, "PBEsol": 30.2, "RPBE": 29.9}, {"member": "zinc-blende InAs", "r2SCAN": 31.5, "PBEsol": 28.0, "RPBE": 30.0}], "agreement": {"margin": 2.0, "all methods": {"on_each_member's_sign": {"agree": 8, "disagree": 0}, "on_each_pair's_order": {"agree": 3, "disagree": 4, "too_close_to_tell": 21}}, "PBEsol against r2SCAN": {"on_each_member's_sign": {"agree": 8, "disagree": 0}, "on_each_pair's_order": {"agree": 12, "disagree": 0, "too_close_to_tell": 16}, "mean_difference": -0.625, "mean_absolute_difference_as_percent_of_the_mean_size": 6.2, "mean_absolute_difference_in_changes_between_members_as_percent_of_their_mean_size": 87.6}, "RPBE against r2SCAN": {"on_each_member's_sign": {"agree": 8, "disagree": 0}, "on_each_pair's_order": {"agree": 9, "disagree": 3, "too_close_to_tell": 16}, "mean_difference": -1.64, "mean_absolute_difference_as_percent_of_the_mean_size": 5.5, "mean_absolute_difference_in_changes_between_members_as_percent_of_their_mean_size": 74.4}}}]}